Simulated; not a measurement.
{"material": "Pnma YF₃(010) on Cmce Ba₅Sb₄(201)", "family": "junctions of semiconductors and insulators", "design": {"substrate": "Ba5Sb4", "film": "YF3", "fit": 1}, "method": "One abrupt interface between two stoichiometric slabs in vacuum, at 0 K, with the film strained to the substrate. Indices are on the axes of each space group's standard setting. Each crystal was relaxed beforehand in r²SCAN+rVV10 in VASP. The learned potential PET-MAD ranked its faces and endings, and with D3 chose the arrangement, and but for magnetic metals and some other magnets set the film's thinning and inner displacements and each slab's far face, which DFT holds as they are. r²SCAN+rVV10 in our DFT code (PAW, 480 eV, dipole correction) relaxed up to 6 Å on each side of the interface, and the same atoms of each slab alone, for up to three pairs of endings. The values are those of the pair with the highest work of separation less the cost of its two cuts, which is the potential's less what the bare slabs gain in DFT. Band edges are those of the unstrained bulk crystals in HSE06, plus any spin–orbit shift from r²SCAN in VASP, lined up by the atoms' potentials in each slab's middle, and followed to the interface along any field there.", "check_against_measurements": {"summary": "The valence offsets were compared with published measurements on 103 pairs, whatever face was measured, and the conduction offsets on 40, many of them derived from measured gaps. They were 0.91 and 0.93 eV off (root mean square). Half of the valence offsets were within 0.38 eV, but 19 missed by over 1 eV, and the worst by 3.9 eV. Sorted afterwards, those with a face that is said to be made neutral by a partly filled plane, or with a warning of a field, did no better than predicting no change, and those with a gap of over 6 eV were about 1.2 eV off. The work and the dipole are unchecked. About a fifth of the library was added after this comparison: most of its magnets, ordered alloys and semimetals, every crystal of over 24 atoms, and those with Pr, Nd or a noble gas.", "properties": {"valence offset": {"bar": "missed, with a mean error in a change of 0.92 eV, against a bar of 0.35 and 1.76 for predicting no change", "least_change_taken_as_resolved": "0.95 eV"}, "conduction offset": {"bar": "missed, with a mean error in a change of 0.70 eV, against a bar of 0.35 and 1.42 for predicting no change", "least_change_taken_as_resolved": "0.95 eV"}}}, "known_limit": "Our DFT code often warns that a k-mesh, which is shifted off Γ, lacks the crystal's symmetry. For 107 bulk crystals with that warning, the HSE06 gaps were within 0.1 eV of VASP's. Its effect on the slabs is untested.", "warnings": ["Nothing tests how far the two crystals would react in time, or whether this interface could be grown. Other faces, endings or oxygen contents can give very different values."], "caution": "Some of these results are doubtful; see the notes after them.", "substrate": {"formula": "Ba5Sb4", "space_group": "Cmce", "lattice_lengths_A": [17.812, 9.064, 9.107], "face": "(201)", "cells_in_the_ending": 1, "outer_planes_before_relaxing": "BaSb₂, Ba₂ at 0.7 Å, Ba at 1.1 Å, BaSb₂ at 1.5 Å", "on_the_relaxed_bare_face": "each element's outermost atom lies at a depth of 0.0 Å for Ba and 0.2 Å for Sb", "hse06_gap_eV": 0.71, "r2scan_rvv10_gap_without_spin_orbit_coupling_eV": 0.46, "spin_orbit_coupling_included": true, "bare_ionisation_energy_eV": 3.15, "bare_electron_affinity_eV": 2.44}, "film": {"formula": "YF3", "space_group": "Pnma", "lattice_lengths_A": [6.37, 6.835, 4.34], "face": "(010)", "cells_in_the_ending": 1, "outer_planes_before_relaxing": "F₂, Y₂F₂ at 1.3 Å, F₂ at 2.6 Å", "on_the_relaxed_bare_face": "each element's outermost atom lies at a depth of 0.0 Å for F and 1.2 Å for Y", "note": "The lattice lengths are the unstrained crystal's, and the bare levels the strained film's.", "hse06_gap_eV": 10.31, "r2scan_rvv10_gap_without_spin_orbit_coupling_eV": 8.72, "spin_orbit_coupling_included": true, "bare_ionisation_energy_eV": 10.77, "bare_electron_affinity_eV": 0.46}, "fit": "4 cells of YF₃(010) on 1 of Ba₅Sb₄(201), with [001] along [010], in 115.5 Å² and 255 atoms; the film is strained by +4.4% and +0.0% in the plane and −1.0% along its normal", "values": {"valence_offset_eV": -6.94, "conduction_offset_eV": 2.66, "work_of_separation_J_per_m2": 0.73, "shortest_distance_across_A": 2.48, "interface_dipole_eV": 0.69, "alignment": "straddling (type I), with the lower conduction edge in Ba₅Sb₄ and the higher valence edge in Ba₅Sb₄"}, "standard_errors": {}, "definitions": {"valence_offset_eV": "The film's valence edge less the substrate's.", "conduction_offset_eV": "The film's conduction edge less the substrate's.", "work_of_separation_J_per_m2": "The energy to part the interface into two relaxed slabs, with the film still strained.", "shortest_distance_across_A": "The shortest distance between an atom of the substrate and one of the film.", "interface_dipole_eV": "How far joining raises the film's levels against the substrate's, from where a common vacuum level puts them."}, "search": ["the learned potential PET-MAD, with D3's dispersion, relaxed 32 placings, and has a work of separation of 0.87 J/m² for this one", "Ba₅Sb₄ ends, before relaxing and in one cell of its face, in BaSb₂, Ba₂ at 0.7 Å, Ba at 1.1 Å, BaSb₂ at 1.5 Å", "YF₃ ends, before relaxing and in one cell of its face, in F₂, Y₂F₂ at 1.3 Å, F₂ at 2.6 Å"], "other_endings": [], "bonding": "shortest distance across 2.48 Å (F–Ba, the film's atom first); contacts within 1.17 times their covalent radii and 0.7 Å of both atoms' shortest: F–Ba 10.4 per nm² at 2.48–3.14 Å, Y–Sb 4.3 per nm² at 3.22–3.45 Å", "structure": {"cell_A": [[9.064, 0.0, 0.0], [-4.532, 12.738, 0.0], [0.0, 0.0, 56.0]], "symbols": "Ba Sb Sb Ba Ba Ba Sb Sb Ba Ba Sb Sb Ba Ba Ba Sb Sb Ba Ba Sb Sb Ba Ba Ba Sb Sb Ba Ba Sb Sb Ba Ba Ba Sb Sb Ba Ba Sb Sb Ba Ba Ba Sb Sb Ba Ba Sb Sb Ba Ba Ba Sb Sb Ba Ba Sb Sb Ba Ba Ba Sb Sb Ba F F Y Y F F F F F F Y Y F F F F F F Y Y F F F F F F Y Y F F F F F F Y Y F F F F F F Y Y F F F F F F Y Y F F F F F F Y Y F F F F F F Y Y F F F F F F Y Y F F F F F F Y Y F F F F F F Y Y F F F F F F Y Y F F F F F F Y Y F F F F F F Y Y F F F F F F Y Y F F F F F F Y Y F F F F F F Y Y F F F F F F Y Y F F F F F F Y Y F F F F F F Y Y F F F F F F Y Y F F F F F F Y Y F F F F F F Y Y F F F F", "substrate_atoms": 63, "positions_from_the_learned_potential_A": [[2.63, 9.72, 7.24], [3.38, 5.77, 7.44], [0.31, 12.53, 7.35], [2.08, 1.71, 7.79], [0.07, 5.9, 8.09], [-1.65, 9.95, 8.3], [4.68, 11.75, 8.77], [5.76, 6.66, 8.76], [5.98, 3.02, 8.67], [1.61, 12.13, 10.47], [1.02, 8.47, 10.32], [-0.02, 3.38, 10.32], [2.97, 5.24, 10.91], [4.58, 9.15, 11.13], [1.56, 0.43, 11.52], [4.52, 2.22, 11.71], [-0.97, 9.92, 11.9], [-1.54, 6.3, 11.94], [7.52, 2.62, 13.52], [3.51, 11.72, 13.6], [4.53, 6.73, 13.67], [1.54, 8.46, 14.05], [-0.0, 12.45, 14.32], [2.99, 3.71, 14.59], [0.0, 5.45, 14.98], [1.02, 0.45, 15.04], [-2.99, 9.55, 15.12], [6.07, 5.87, 16.7], [5.56, 2.24, 16.78], [-0.0, 9.98, 16.85], [2.99, 11.71, 17.24], [-0.0, 2.97, 17.5], [1.54, 6.97, 17.77], [4.53, 8.7, 18.16], [3.51, 3.71, 18.22], [2.99, 0.07, 18.31], [-1.54, 9.13, 19.88], [-1.02, 5.49, 19.97], [-0.0, 0.5, 20.03], [6.07, 2.23, 20.42], [4.53, 6.23, 20.69], [2.99, 10.22, 20.95], [0.0, 11.96, 21.34], [1.02, 6.96, 21.41], [1.54, 3.33, 21.49], [-2.95, 12.45, 23.18], [5.49, 8.76, 23.07], [4.49, 3.71, 23.32], [-1.56, 5.39, 23.47], [-0.06, 9.52, 23.79], [6.09, 0.73, 24.24], [0.07, 2.51, 24.66], [3.53, 10.23, 24.58], [2.94, 6.56, 24.59], [3.0, 2.99, 26.66], [-1.07, 11.96, 26.27], [-0.18, 6.96, 25.99], [-2.86, 8.83, 26.78], [-4.49, 12.68, 27.24], [7.52, 4.17, 27.44], [4.11, 6.34, 27.94], [5.57, 0.43, 27.8], [1.71, 9.18, 27.57], [7.89, 2.05, 48.76], [7.06, 5.24, 48.76], [6.65, 0.67, 47.52], [-0.77, 3.85, 47.52], [1.25, 2.84, 47.59], [0.11, 6.02, 47.6], [6.98, 5.17, 46.2], [7.97, 1.99, 46.2], [1.21, 0.88, 45.4], [0.15, 4.06, 45.4], [1.56, 5.37, 44.11], [-0.21, 2.19, 44.11], [6.79, 3.21, 44.09], [8.16, 0.02, 44.09], [0.12, 4.09, 42.84], [1.24, 0.9, 42.84], [8.03, 1.99, 41.98], [6.92, 5.18, 41.98], [6.58, 0.71, 40.71], [-0.7, 3.9, 40.71], [1.37, 2.88, 40.71], [-0.02, 6.06, 40.72], [6.91, 5.18, 39.45], [8.04, 1.99, 39.45], [1.23, 0.9, 38.6], [0.12, 4.09, 38.59], [1.57, 5.37, 37.33], [-0.22, 2.18, 37.33], [6.78, 3.2, 37.33], [8.17, 0.02, 37.33], [0.12, 4.09, 36.07], [1.24, 0.9, 36.07], [8.03, 1.99, 35.21], [6.92, 5.18, 35.21], [6.61, 0.73, 33.94], [-0.67, 3.93, 33.93], [1.38, 2.91, 33.91], [-0.02, 6.06, 33.96], [6.87, 5.16, 32.66], [8.01, 2.11, 32.55], [1.28, 1.02, 31.85], [0.21, 4.27, 31.76], [1.77, 5.56, 30.46], [0.04, 2.42, 30.5], [7.15, 3.51, 30.16], [8.54, 0.1, 30.21], [0.6, 4.29, 29.08], [1.91, 1.05, 29.39], [3.36, 8.42, 48.76], [2.52, 11.61, 48.76], [2.12, 7.04, 47.52], [3.76, 10.22, 47.52], [5.78, 9.21, 47.59], [4.64, 12.39, 47.6], [2.45, 11.54, 46.2], [3.43, 8.36, 46.2], [5.74, 7.25, 45.4], [4.68, 10.43, 45.4], [-2.97, 11.74, 44.11], [4.32, 8.55, 44.11], [2.26, 9.58, 44.09], [3.62, 6.39, 44.09], [4.65, 10.46, 42.84], [5.77, 7.27, 42.84], [3.5, 8.36, 41.98], [2.38, 11.55, 41.98], [2.05, 7.08, 40.71], [3.84, 10.27, 40.71], [-3.16, 9.25, 40.71], [4.51, 12.43, 40.72], [2.38, 11.55, 39.45], [3.5, 8.36, 39.45], [5.77, 7.27, 38.6], [4.65, 10.46, 38.59], [-2.96, 11.74, 37.33], [4.32, 8.55, 37.33], [2.25, 9.57, 37.33], [3.64, 6.39, 37.33], [4.65, 10.46, 36.07], [5.77, 7.27, 36.07], [3.5, 8.36, 35.21], [2.38, 11.55, 35.21], [2.04, 7.09, 33.94], [3.8, 10.26, 33.96], [-3.22, 9.23, 33.88], [4.46, 12.47, 33.89], [2.38, 11.6, 32.6], [3.48, 8.47, 32.56], [6.0, 7.33, 31.68], [4.57, 10.59, 31.77], [-3.02, 11.86, 30.67], [4.62, 8.66, 30.51], [2.71, 9.83, 30.01], [3.8, 6.47, 30.98], [5.16, 10.54, 29.03], [-2.49, 8.17, 29.26], [3.36, 2.05, 48.76], [2.52, 5.24, 48.76], [2.12, 0.67, 47.52], [3.76, 3.85, 47.52], [5.78, 2.84, 47.59], [4.64, 6.02, 47.6], [2.45, 5.17, 46.2], [3.43, 1.99, 46.2], [5.74, 0.88, 45.4], [4.68, 4.06, 45.4], [6.09, 5.37, 44.11], [4.32, 2.19, 44.11], [2.26, 3.21, 44.09], [3.62, 0.02, 44.09], [4.65, 4.09, 42.84], [5.77, 0.9, 42.84], [3.5, 1.99, 41.98], [2.38, 5.18, 41.98], [2.05, 0.71, 40.71], [3.84, 3.9, 40.71], [5.9, 2.88, 40.71], [4.51, 6.06, 40.72], [2.38, 5.18, 39.45], [3.5, 1.99, 39.45], [5.77, 0.9, 38.6], [4.65, 4.09, 38.59], [6.1, 5.37, 37.33], [4.32, 2.18, 37.33], [2.25, 3.2, 37.33], [3.64, 0.02, 37.33], [4.65, 4.09, 36.07], [5.77, 0.9, 36.07], [3.5, 1.99, 35.21], [2.38, 5.18, 35.21], [2.01, 0.73, 34.02], [3.82, 3.88, 33.97], [5.88, 2.84, 33.93], [4.54, 6.06, 33.86], [2.43, 5.19, 32.67], [3.51, 1.86, 32.71], [5.8, 0.91, 31.5], [4.64, 3.85, 31.79], [5.82, 5.25, 30.6], [4.02, 1.91, 30.53], [2.29, 3.3, 30.57], [-0.81, 12.38, 30.61], [4.74, 3.5, 29.28], [-0.48, 2.06, 28.41], [-1.17, 8.42, 48.76], [-2.01, 11.61, 48.76], [-2.41, 7.04, 47.52], [-0.77, 10.22, 47.52], [1.25, 9.21, 47.59], [0.11, 12.39, 47.6], [-2.08, 11.54, 46.2], [-1.1, 8.36, 46.2], [1.21, 7.25, 45.4], [0.15, 10.43, 45.4], [1.56, 11.74, 44.11], [-0.21, 8.55, 44.11], [-2.27, 9.58, 44.09], [-0.91, 6.39, 44.09], [0.12, 10.46, 42.84], [1.24, 7.27, 42.84], [-1.03, 8.36, 41.98], [-2.15, 11.55, 41.98], [-2.48, 7.08, 40.71], [-0.7, 10.27, 40.71], [1.37, 9.25, 40.71], [-0.02, 12.43, 40.72], [-2.15, 11.55, 39.45], [-1.03, 8.36, 39.45], [1.23, 7.27, 38.6], [0.12, 10.46, 38.59], [1.57, 11.74, 37.33], [-0.22, 8.55, 37.33], [-2.29, 9.57, 37.33], [-0.9, 6.39, 37.33], [0.12, 10.46, 36.07], [1.24, 7.27, 36.07], [-1.03, 8.36, 35.21], [-2.15, 11.55, 35.21], [-2.5, 7.06, 34.0], [-0.68, 10.26, 33.98], [1.42, 9.27, 33.98], [0.09, 12.39, 33.86], [-2.14, 11.64, 32.74], [-1.03, 8.29, 32.8], [1.09, 7.22, 31.83], [0.21, 10.2, 31.88], [1.36, 11.55, 30.6], [-0.7, 8.26, 30.62], [-2.33, 9.79, 30.98], [-1.23, 6.12, 30.2], [0.09, 9.99, 29.42], [0.97, 7.37, 29.4]], "relaxed_positions_A": [[2.63, 9.72, 7.24], [3.38, 5.77, 7.44], [0.31, 12.53, 7.35], [2.08, 1.71, 7.79], [0.07, 5.9, 8.09], [-1.65, 9.95, 8.3], [4.68, 11.75, 8.77], [5.76, 6.66, 8.76], [5.98, 3.02, 8.67], [1.61, 12.13, 10.47], [1.02, 8.47, 10.32], [-0.02, 3.38, 10.32], [2.97, 5.24, 10.91], [4.58, 9.15, 11.13], [1.56, 0.43, 11.52], [4.52, 2.22, 11.71], [-0.97, 9.92, 11.9], [-1.54, 6.3, 11.94], [7.52, 2.62, 13.52], [3.51, 11.72, 13.6], [4.53, 6.73, 13.67], [1.54, 8.46, 14.05], [0.0, 12.45, 14.32], [2.99, 3.71, 14.59], [0.0, 5.45, 14.98], [1.02, 0.45, 15.04], [-2.99, 9.55, 15.12], [6.07, 5.87, 16.7], [5.56, 2.24, 16.78], [0.0, 9.98, 16.85], [2.99, 11.71, 17.24], [0.0, 2.97, 17.5], [1.54, 6.97, 17.77], [4.53, 8.7, 18.16], [3.51, 3.71, 18.22], [2.99, 0.07, 18.31], [-1.54, 9.13, 19.88], [-1.02, 5.49, 19.97], [0.0, 0.5, 20.03], [6.07, 2.23, 20.42], [4.53, 6.23, 20.69], [2.99, 10.22, 20.95], [0.0, 11.96, 21.34], [1.02, 6.96, 21.41], [1.54, 3.33, 21.49], [-2.98, 12.42, 23.14], [5.51, 8.75, 23.11], [4.5, 3.7, 23.37], [-1.54, 5.39, 23.49], [-0.06, 9.51, 23.79], [6.08, 0.7, 24.22], [0.06, 2.48, 24.68], [3.51, 10.23, 24.58], [2.94, 6.57, 24.6], [3.03, 2.95, 26.52], [-1.08, 11.96, 26.29], [-0.17, 6.96, 26.07], [-2.87, 8.8, 26.76], [-4.51, 12.69, 27.2], [7.5, 4.13, 27.39], [4.07, 6.36, 27.97], [5.56, 0.42, 27.8], [1.73, 9.2, 27.56], [7.89, 2.06, 48.75], [7.05, 5.24, 48.75], [6.65, 0.67, 47.5], [-0.78, 3.86, 47.5], [1.24, 2.85, 47.58], [0.11, 6.03, 47.58], [6.98, 5.17, 46.19], [7.96, 1.99, 46.19], [1.2, 0.88, 45.38], [0.14, 4.07, 45.38], [1.56, 5.37, 44.09], [-0.21, 2.19, 44.09], [6.79, 3.21, 44.08], [8.15, 0.03, 44.08], [0.11, 4.09, 42.82], [1.23, 0.91, 42.82], [8.03, 2.0, 41.97], [6.91, 5.18, 41.96], [6.58, 0.72, 40.7], [-0.7, 3.9, 40.7], [1.37, 2.88, 40.7], [-0.02, 6.07, 40.7], [6.91, 5.18, 39.44], [8.03, 2.0, 39.44], [1.23, 0.91, 38.58], [0.11, 4.09, 38.58], [1.57, 5.37, 37.32], [-0.22, 2.18, 37.32], [6.78, 3.2, 37.31], [8.17, 0.02, 37.31], [0.11, 4.09, 36.05], [1.23, 0.91, 36.05], [8.03, 2.0, 35.2], [6.91, 5.18, 35.19], [6.61, 0.73, 33.89], [-0.68, 3.93, 33.89], [1.38, 2.9, 33.93], [-0.01, 6.06, 33.98], [6.87, 5.16, 32.67], [8.0, 2.09, 32.56], [1.25, 1.02, 31.88], [0.21, 4.24, 31.8], [1.78, 5.59, 30.42], [0.06, 2.43, 30.49], [7.18, 3.51, 30.2], [8.55, 0.12, 30.23], [0.56, 4.28, 29.13], [1.93, 1.07, 29.44], [3.36, 8.42, 48.75], [2.52, 11.61, 48.75], [2.12, 7.04, 47.5], [3.76, 10.22, 47.5], [5.78, 9.22, 47.58], [4.64, 12.4, 47.58], [2.45, 11.54, 46.19], [3.43, 8.36, 46.19], [5.74, 7.25, 45.38], [4.68, 10.43, 45.38], [-2.98, 11.74, 44.09], [4.32, 8.56, 44.09], [2.26, 9.58, 44.08], [3.62, 6.4, 44.08], [4.64, 10.46, 42.82], [5.77, 7.27, 42.82], [3.5, 8.36, 41.97], [2.38, 11.55, 41.96], [2.04, 7.09, 40.7], [3.83, 10.27, 40.7], [-3.16, 9.25, 40.7], [4.51, 12.44, 40.7], [2.38, 11.55, 39.44], [3.5, 8.37, 39.44], [5.76, 7.27, 38.58], [4.65, 10.46, 38.58], [-2.96, 11.74, 37.32], [4.31, 8.55, 37.32], [2.24, 9.57, 37.31], [3.63, 6.39, 37.31], [4.64, 10.46, 36.05], [5.77, 7.27, 36.05], [3.5, 8.36, 35.2], [2.38, 11.55, 35.19], [2.05, 7.08, 33.9], [3.79, 10.26, 33.93], [-3.22, 9.22, 33.9], [4.47, 12.47, 33.91], [2.39, 11.6, 32.59], [3.47, 8.46, 32.58], [5.99, 7.33, 31.69], [4.57, 10.59, 31.79], [-3.03, 11.86, 30.66], [4.61, 8.65, 30.49], [2.69, 9.82, 30.08], [3.81, 6.45, 31.02], [5.12, 10.53, 29.07], [-2.5, 8.19, 29.27], [3.36, 2.06, 48.75], [2.52, 5.24, 48.75], [2.12, 0.67, 47.5], [3.76, 3.86, 47.5], [5.78, 2.85, 47.58], [4.64, 6.03, 47.58], [2.45, 5.17, 46.19], [3.43, 1.99, 46.19], [5.74, 0.88, 45.38], [4.68, 4.07, 45.38], [6.09, 5.37, 44.09], [4.32, 2.19, 44.09], [2.26, 3.21, 44.08], [3.62, 0.03, 44.08], [4.64, 4.09, 42.82], [5.77, 0.91, 42.82], [3.5, 2.0, 41.97], [2.38, 5.18, 41.96], [2.04, 0.72, 40.7], [3.83, 3.9, 40.7], [5.9, 2.88, 40.7], [4.51, 6.07, 40.7], [2.38, 5.18, 39.44], [3.5, 2.0, 39.44], [5.76, 0.91, 38.58], [4.65, 4.09, 38.58], [6.1, 5.37, 37.32], [4.31, 2.18, 37.32], [2.24, 3.2, 37.31], [3.63, 0.02, 37.31], [4.64, 4.09, 36.05], [5.77, 0.91, 36.05], [3.5, 2.0, 35.2], [2.38, 5.18, 35.19], [2.02, 0.72, 33.99], [3.8, 3.87, 33.92], [5.86, 2.83, 33.94], [4.53, 6.05, 33.88], [2.42, 5.17, 32.67], [3.5, 1.86, 32.7], [5.79, 0.91, 31.54], [4.66, 3.85, 31.81], [5.82, 5.24, 30.57], [4.02, 1.92, 30.5], [2.31, 3.32, 30.59], [-0.82, 12.4, 30.66], [4.81, 3.51, 29.31], [-0.46, 2.06, 28.43], [-1.18, 8.42, 48.75], [-2.01, 11.61, 48.75], [-2.41, 7.04, 47.5], [-0.78, 10.22, 47.5], [1.24, 9.22, 47.58], [0.11, 12.4, 47.58], [-2.09, 11.54, 46.19], [-1.1, 8.36, 46.19], [1.2, 7.25, 45.38], [0.14, 10.43, 45.38], [1.56, 11.74, 44.09], [-0.21, 8.56, 44.09], [-2.27, 9.58, 44.08], [-0.91, 6.4, 44.08], [0.11, 10.46, 42.82], [1.23, 7.27, 42.82], [-1.03, 8.36, 41.97], [-2.15, 11.55, 41.96], [-2.49, 7.09, 40.7], [-0.7, 10.27, 40.7], [1.37, 9.25, 40.7], [-0.02, 12.44, 40.7], [-2.15, 11.55, 39.44], [-1.03, 8.37, 39.44], [1.23, 7.27, 38.58], [0.11, 10.46, 38.58], [1.57, 11.74, 37.32], [-0.22, 8.55, 37.32], [-2.29, 9.57, 37.31], [-0.9, 6.39, 37.31], [0.11, 10.46, 36.05], [1.23, 7.27, 36.05], [-1.03, 8.36, 35.2], [-2.15, 11.55, 35.19], [-2.5, 7.05, 33.96], [-0.69, 10.25, 33.94], [1.4, 9.26, 33.99], [0.09, 12.38, 33.88], [-2.15, 11.63, 32.75], [-1.04, 8.28, 32.79], [1.09, 7.22, 31.84], [0.21, 10.21, 31.88], [1.36, 11.56, 30.58], [-0.7, 8.28, 30.59], [-2.31, 9.81, 30.99], [-1.22, 6.14, 30.28], [0.09, 10.02, 29.42], [0.98, 7.42, 29.43]], "largest_force_eV_per_A": 0.03}, "notes_on_the_results": {"warnings": ["The joined cell has rearranged, moving an atom of F in YF₃ by 3.2 Å, and another search could end elsewhere.", "The crystals have begun to react or mix, and the values include that. These atoms have lost at least half of their shortest bonds to their own crystal, and are bonded to the other: 1 F of YF₃ (from Y to Ba)."]}, "run_times": ["structure search with the learned potential PET-MAD and D3 (255 atoms): 853 s on 16 vCPUs (AMD EPYC).", "r²SCAN+rVV10 potentials and edges of a bulk crystal in our DFT code, 2 runs (16 to 18 atoms): 5 to 13 s each on 16 vCPUs (AMD EPYC).", "HSE06 band edges of a bulk crystal in our DFT code, 2 runs (16 to 18 atoms): 9 to 25 s each on 16 vCPUs (AMD EPYC, Intel Xeon).", "r²SCAN+rVV10 relaxation of a slab in our DFT code, 3 runs (63 to 255 atoms): 178 to 4,218 s each on 16 vCPUs (Intel Xeon).", "r²SCAN+rVV10 single point of a slab in our DFT code (255 atoms): 547 s on 60 vCPUs (Intel Xeon).", "r²SCAN+rVV10 single point of a slab in our DFT code, 2 runs (63 to 192 atoms): 118 to 286 s each on 16 vCPUs (Intel Xeon)."]}